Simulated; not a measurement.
{"series": "Paramagnetic pairs with Al on a site of Ti in rutile TiO₂, at the charge 0", "what_changes": "its partner (a small v is a vacancy)", "about": "These values are gathered from the members' own records, and the series may have further members that aren't given here. A pair of members is compared in the methods that have both. The methods disagree on it if two put it in opposite orders, each by more than any stated margin, and it's otherwise too close to tell if one is within that margin. Signs are counted likewise. A percentage is null where the mean size is within the margin. Agreement between methods doesn't show that they're right.", "quantities": [{"quantity": "the principal hyperfine coupling of ¹⁷O, for the shell and along the axis where it's largest in HSE06, in MHz", "methods_and_checks": ["These are calculated by DFT in VASP, in HSE06, a dielectric-dependent PBE0, r²SCAN and PBEsol, all at HSE06's static structure, with no spin–orbit coupling. Even in the hybrids, a small isotropic part can be off by tens of per cent or more for that reason, as each record's tests on radicals show. Each cell has one k-point. For the same spin density a coupling goes as 1/S. Against measured couplings, HSE06's median error in size was 7% for nuclei other than transition-metal guests' own, which passed our check, and 39% for those, which missed it: d³ and d⁵ ions were too small, and the d⁷ and d⁸ ions of Co, Ni and Cu too large."], "members": [{"member": "Mg_Ti, S = 1/2", "note": "perhaps not the lowest state", "HSE06": -215.0, "DD-PBE0": -194.0, "r²SCAN": -219.0, "PBEsol": -155.0}, {"member": "v_O, S = 1/2", "note": "the PAW file's error in its metal's a is large", "HSE06": 14.6, "DD-PBE0": 13.1, "r²SCAN": 9.71, "PBEsol": 8.13}], "agreement": {"margin": 1.0, "all methods": {"on_each_member's_sign": {"agree": 2, "disagree": 0}, "on_each_pair's_order": {"agree": 1, "disagree": 0}}, "DD-PBE0 against HSE06": {"on_each_member's_sign": {"agree": 2, "disagree": 0}, "on_each_pair's_order": {"agree": 1, "disagree": 0}, "mean_difference": 9.75, "mean_absolute_difference_as_percent_of_the_mean_size": 9.8, "mean_absolute_difference_in_changes_between_members_as_percent_of_their_mean_size": 9.8}, "r²SCAN against HSE06": {"on_each_member's_sign": {"agree": 2, "disagree": 0}, "on_each_pair's_order": {"agree": 1, "disagree": 0}, "mean_difference": -4.44, "mean_absolute_difference_as_percent_of_the_mean_size": 3.9, "mean_absolute_difference_in_changes_between_members_as_percent_of_their_mean_size": 0.4}, "PBEsol against HSE06": {"on_each_member's_sign": {"agree": 2, "disagree": 0}, "on_each_pair's_order": {"agree": 1, "disagree": 0}, "mean_difference": 26.8, "mean_absolute_difference_as_percent_of_the_mean_size": 29.0, "mean_absolute_difference_in_changes_between_members_as_percent_of_their_mean_size": 29.0}}}, {"quantity": "the principal hyperfine coupling of ⁴⁷Ti, for the shell and along the axis where it's largest in HSE06, in MHz", "methods_and_checks": ["These are calculated by DFT in VASP, in HSE06, a dielectric-dependent PBE0, r²SCAN and PBEsol, all at HSE06's static structure, with no spin–orbit coupling. Even in the hybrids, a small isotropic part can be off by tens of per cent or more for that reason, as each record's tests on radicals show. Each cell has one k-point. For the same spin density a coupling goes as 1/S. Against measured couplings, HSE06's median error in size was 7% for nuclei other than transition-metal guests' own, which passed our check, and 39% for those, which missed it: d³ and d⁵ ions were too small, and the d⁷ and d⁸ ions of Co, Ni and Cu too large."], "members": [{"member": "Mg_Ti, S = 1/2", "note": "perhaps not the lowest state", "HSE06": -1.31, "DD-PBE0": -1.59, "r²SCAN": -1.85, "PBEsol": -1.77}, {"member": "v_O, S = 1/2", "note": "the PAW file's error in its metal's a is large", "HSE06": 57.9, "DD-PBE0": 46.3, "r²SCAN": 28.8, "PBEsol": 28.1}], "agreement": {"margin": 1.0, "all methods": {"on_each_member's_sign": {"agree": 2, "disagree": 0}, "on_each_pair's_order": {"agree": 1, "disagree": 0}}, "DD-PBE0 against HSE06": {"on_each_member's_sign": {"agree": 2, "disagree": 0}, "on_each_pair's_order": {"agree": 1, "disagree": 0}, "mean_difference": -5.94, "mean_absolute_difference_as_percent_of_the_mean_size": 20.1, "mean_absolute_difference_in_changes_between_members_as_percent_of_their_mean_size": 19.1}, "r²SCAN against HSE06": {"on_each_member's_sign": {"agree": 2, "disagree": 0}, "on_each_pair's_order": {"agree": 1, "disagree": 0}, "mean_difference": -14.8, "mean_absolute_difference_as_percent_of_the_mean_size": 50.1, "mean_absolute_difference_in_changes_between_members_as_percent_of_their_mean_size": 48.2}, "PBEsol against HSE06": {"on_each_member's_sign": {"agree": 2, "disagree": 0}, "on_each_pair's_order": {"agree": 1, "disagree": 0}, "mean_difference": -15.1, "mean_absolute_difference_as_percent_of_the_mean_size": 51.1, "mean_absolute_difference_in_changes_between_members_as_percent_of_their_mean_size": 49.6}}}]}